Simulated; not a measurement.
{"material": "amorphous Si₄₉La₃₈Al₁₃ oxide", "family": "silicate, aluminate and oxynitride glasses", "design": {"Al": 13, "Mg": 0, "Sr": 0, "La": 38, "Y": 0, "Sc": 0, "Ta": 0, "Ti": 0, "nitrogen": 0}, "nominal_atomic_percent": {"Si": 17.85, "La": 13.84, "Al": 4.74, "O": 63.57}, "method": "One small cell of this glass, which a learned potential quenched from the melt. r²SCAN in the DFT code relaxed the atoms without spin, in a cell whose volume the potential had set, and HSE06 was run on the result. A gap lies between a cell's highest filled and lowest empty levels at Γ, so tail and defect states count. The formation energy is from the elements' crystals and O₂ and N₂ molecules, with no correction. The quench is many orders of magnitude faster than any real melt's, and the glass has no hydrogen or pores, so a deposited film may be denser or lighter. This composition may crystallise or unmix when it is really melted.", "check_against_measurements": "None of these values has been checked against measurements.", "atoms_in_the_cell": {"Al": 4, "La": 10, "O": 49, "Si": 14}, "shows_crystalline_order": false, "formation_energy_ev_per_atom": -3.271, "r2scan_gap_ev": 4.217, "hse06_gap_ev": 5.659, "relaxation": {"converged": true, "steps": 7, "energy_change_ev": -0.114, "largest_force_left_ev_per_angstrom": 0.031}, "structure_from_the_learned_potential": {"cubic_cell_side_angstrom": 10.367, "positions_angstrom": {"Al": [[7.821, 2.089, 6.716], [2.25, 5.305, 6.564], [4.56, 5.738, 8.689], [3.875, 4.695, 3.226]], "La": [[7.636, 4.659, 9.653], [9.655, 9.672, 6.314], [10.018, 8.657, 10.065], [6.401, 0.379, 10.141], [9.299, 1.95, 2.404], [5.776, 6.592, 5.42], [9.865, 5.907, 5.07], [2.435, 0.702, 2.984], [3.338, 9.868, 7.864], [6.317, 0.283, 4.291]], "O": [[4.31, 1.496, 4.897], [10.116, 7.804, 7.642], [3.638, 6.468, 9.929], [4.044, 8.261, 6.074], [0.449, 9.805, 2.226], [9.713, 3.695, 4.026], [7.028, 2.354, 3.207], [2.526, 2.978, 9.405], [1.759, 9.42, 5.996], [4.75, 3.628, 2.173], [8.855, 0.658, 0.272], [4.374, 4.199, 4.86], [2.191, 5.003, 2.841], [2.284, 8.811, 9.687], [4.541, 1.335, 9.044], [4.998, 4.06, 9.106], [1.596, 7.07, 1.143], [7.85, 6.349, 3.868], [9.978, 8.27, 4.365], [1.408, 2.036, 1.349], [1.925, 6.698, 5.427], [7.636, 5.692, 1.253], [3.758, 2.81, 7.085], [2.916, 8.55, 3.732], [10.221, 2.73, 9.716], [5.254, 1.006, 1.866], [9.517, 2.376, 6.27], [9.536, 6.286, 9.653], [3.896, 5.649, 7.093], [7.042, 8.022, 6.697], [8.587, 10.312, 3.442], [8.017, 1.988, 8.514], [0.839, 1.625, 4.334], [5.335, 9.053, 8.598], [10.056, 5.921, 2.478], [1.148, 5.59, 7.888], [6.181, 6.507, 8.643], [6.875, 2.72, 0.664], [8.92, 5.417, 7.232], [1.319, 4.01, 5.706], [4.439, 6.372, 3.276], [3.929, 8.347, 1.393], [7.739, 8.76, 9.266], [6.3, 2.886, 6.22], [0.999, 4.555, 0.595], [10.234, 0.287, 8.472], [5.586, 8.576, 3.569], [7.61, 0.452, 6.176], [8.784, 8.072, 1.977]], "Si": [[8.457, 6.466, 2.361], [6.632, 8.084, 8.273], [2.595, 8.189, 5.339], [1.305, 3.054, 0.092], [1.159, 5.613, 1.786], [4.262, 7.944, 2.935], [4.717, 2.848, 5.734], [2.891, 7.66, 0.291], [0.235, 2.907, 5.162], [10.051, 6.225, 8.115], [9.378, 1.401, 9.268], [4.005, 2.831, 8.712], [9.598, 9.097, 3.027], [5.929, 2.532, 1.997]]}}, "structure_relaxed_by_dft": {"cubic_cell_side_angstrom": 10.367, "positions_angstrom": {"Al": [[7.819, 2.096, 6.727], [2.255, 5.328, 6.588], [4.555, 5.726, 8.709], [3.862, 4.681, 3.217]], "La": [[7.654, 4.679, 9.619], [9.705, 9.763, 6.278], [9.986, 8.691, 10.048], [6.379, 0.36, 10.143], [9.194, 2.017, 2.409], [5.774, 6.554, 5.434], [9.915, 5.914, 5.044], [2.437, 0.725, 2.97], [3.328, 9.852, 7.857], [6.314, 0.224, 4.344]], "O": [[4.362, 1.507, 4.89], [10.052, 7.857, 7.619], [3.623, 6.475, 9.925], [4.08, 8.256, 6.066], [0.452, 9.825, 2.197], [9.716, 3.664, 4.067], [6.972, 2.305, 3.273], [2.504, 2.955, 9.361], [1.812, 9.417, 5.997], [4.711, 3.562, 2.2], [8.827, 0.647, 0.248], [4.383, 4.201, 4.855], [2.169, 4.969, 2.854], [2.245, 8.806, 9.703], [4.544, 1.337, 9.033], [4.977, 4.046, 9.129], [1.607, 7.062, 1.167], [7.893, 6.331, 3.851], [10.017, 8.293, 4.352], [1.441, 2.067, 1.346], [1.969, 6.703, 5.414], [7.636, 5.693, 1.238], [3.763, 2.815, 7.072], [2.949, 8.575, 3.723], [10.197, 2.745, 9.754], [5.245, 0.972, 1.859], [9.538, 2.306, 6.274], [9.512, 6.311, 9.634], [3.9, 5.648, 7.112], [6.992, 8.013, 6.689], [8.604, 10.321, 3.46], [8.019, 2.037, 8.524], [0.903, 1.614, 4.395], [5.303, 9.03, 8.594], [10.055, 5.866, 2.442], [1.123, 5.679, 7.859], [6.181, 6.487, 8.633], [6.91, 2.715, 0.744], [8.908, 5.426, 7.222], [1.294, 4.023, 5.756], [4.428, 6.353, 3.256], [3.928, 8.344, 1.377], [7.697, 8.747, 9.265], [6.31, 2.921, 6.244], [1.063, 4.574, 0.542], [10.235, 0.322, 8.479], [5.608, 8.538, 3.527], [7.593, 0.446, 6.236], [8.813, 8.07, 1.969]], "Si": [[8.473, 6.461, 2.34], [6.605, 8.073, 8.265], [2.632, 8.189, 5.326], [1.309, 3.056, 0.078], [1.169, 5.599, 1.773], [4.268, 7.925, 2.913], [4.739, 2.858, 5.731], [2.876, 7.658, 0.291], [0.253, 2.892, 5.191], [10.012, 6.275, 8.091], [9.362, 1.421, 9.273], [3.998, 2.821, 8.697], [9.619, 9.111, 3.02], [5.909, 2.493, 2.032]]}}, "run_times": ["a learned potential's quench at 7 K/ps in LAMMPS, 4 melts to a run, 4 runs (398 atoms): 3,718 to 3,807 s each on 4 vCPUs (AMD EPYC).", "a learned potential's quench of 6 small cells in LAMMPS (77 atoms): 210 s on 4 vCPUs (AMD EPYC).", "r²SCAN relaxation, 6 runs (77 to 82 atoms): 32 to 75 s each on 16 vCPUs (AMD EPYC, Intel Xeon).", "r²SCAN single point, 6 runs (77 to 82 atoms): 7 to 32 s each on 16 vCPUs (AMD EPYC, Intel Xeon).", "HSE06 single point, 6 runs (77 to 82 atoms): 51 to 130 s each on 16 vCPUs (AMD EPYC, Intel Xeon)."]}